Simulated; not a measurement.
{"subject": "a clean grain boundary", "material": "MoSi2 (C11b)", "boundary": "(334)[1-10] symmetric tilt boundary", "method": "Plane-wave PAW DFT in our DFT code, at 0 K, without vibrations or spin–orbit coupling. The cell is a periodic bicrystal of 102 atoms, with two equivalent boundaries about 12 Å apart. r²SCAN relaxed its atoms (to 0.01 eV/Å, from a shaken start in place of the program's test for saddles) and its third vector, with the other two held at r²SCAN's bulk lattice. The boundary's energy is the bicrystal's excess over the perfect crystal, on the same k-points in the plane. The work of separation is the energy to part one boundary into two faces in the same repeat, so it has no plastic work and no larger reconstruction. The faces are as the cut leaves them, and may keep part of the boundary. r²SCAN relaxed the faces on a coarser mesh, and their energy is on the bicrystal's. The values in PBEsol and RPBE are single points on r²SCAN's structures, scaled evenly to each method's own bulk volume. The bicrystal's mesh has 64 k-points, a Gaussian smearing of 0.15 eV is extrapolated to none, and the smooth cutoff's middle is 450 eV in r²SCAN, 450 eV in PBEsol and 450 eV in RPBE. The search for lower electronic states was on for these energies.", "search": "Potentials only proposed the structures. 2,824 trials, many with annealing, varied the grains' slide and the boundary's number of atoms, in repeats of up to 2 coincidence cells, at the crystal's own composition. Most ran on the learned potential NEP89, and the learned potential PET-MAD ranked the best. The first two searches, which were independent, did not end on the same energy. r²SCAN relaxed 4 candidates, and this is the lowest that ended soundly, or the simplest within 0.003 J/m² plus 0.7% of it. The cut is the weakest that the potential found among 103 flat and wavy ones, with the two weakest compared in r²SCAN.", "lab_check": "Our energies of conducting compounds' boundaries have no lab check, as we found no usable measurement.", "our_tests": "These are of samples from all our crystals. Of 62 boundaries searched again, about three times as long and from other seeds, 4 fell by 3 to 5% in energy and no other by over 1%. In 30, grains 1.7 times as thick changed the energy by 1.3% on average (at most 6.5%), and the excess volume by 0.03 Å (10% of its mean). Relaxing 13 again, with no symmetry and the program's own tolerances and test for saddles, left 12 within 0.5%, while one grain of the other transformed. On six, VASP's r²SCAN was within 3% of our DFT code's in the work of separation, and in the energy within 4%, or 0.003 J/m² for a twin of 0.02.", "doubts": ["Its work of separation is an upper bound, as a larger repeat or a further search may find a weaker cut."], "geometry": {"relation": "The upper grain is the lower one turned by 180° about the boundary's normal.", "disorientation_deg": 42, "lower_grain's_directions": {"x": "[1-10]", "y": "[22-3]"}, "r²SCAN_lattice_constants_A": [3.202, 3.202, 7.818], "in_series": ["symmetric tilt about [1-10], at 138° (the tilt angle, which is 0° on (001))", "twins by 180° about the boundary's normal"]}, "boundary_energy_J_m2": {"r²SCAN": 2.144, "PBEsol": 2.168, "RPBE": 1.933}, "work_of_separation_J_m2": {"r²SCAN": 2.94, "PBEsol": 3.32, "RPBE": 2.51}, "agreement": "The methods agree on the sign of the boundary's energy, and span 11% of r²SCAN's value. The methods agree on the sign of the work of separation, and span 28% of r²SCAN's value.", "r²SCAN_form": {"about": "A bond joins unlike atoms within 3.28 Å, so any between like atoms go uncounted. An atom is disturbed if its nearest shells, of twelve or more atoms, lie, as a root mean square, over a tenth of the shortest bond from their places in either grain. A hole's radius is the distance from its middle to the nearest nucleus. Counts are for one boundary.", "excess_volume_A3_per_A2": 0.39, "repeat_in_coincidence_cells": 1, "repeat's_area_A2": 56.9, "the_boundary's_plane_is": "no mirror or glide plane", "disturbed_atoms_per_nm2": 40.4, "net_bonds_missing_per_nm2": 14.1, "bonds_cut_in_separation_per_nm2": 19.3, "shortest_distances_A": {"bicrystal": {"Mo–Mo": 2.7, "Mo–Si": 2.39, "Si–Si": 2.37}, "bulk": {"Mo–Mo": 3.2, "Mo–Si": 2.6, "Si–Si": 2.58}}, "roomiest_hole's_radius_A": {"bicrystal": 2.27, "bulk": 1.73}}, "r²SCAN_sites": {"about": "The 12 most disturbed of the boundary's unlike sites, and then the bulk's.", "columns": ["element", "height_over_the_boundary_A", "in_each_repeat", "bonds", "shortest_bond_A", "mean_bond_A", "voronoi_volume_A3", "bader_charge_e"], "rows": [["Si", -0.28, 1, 3, 2.52, 2.59, 17.3, -0.08], ["Si", 0.55, 1, 3, 2.46, 2.53, 15.8, -0.01], ["Mo", 0.73, 1, 7, 2.4, 2.5, 13.7, 0.09], ["Si", -0.27, 1, 4, 2.39, 2.46, 13.2, -0.14], ["Mo", -1.23, 1, 8, 2.46, 2.55, 14.6, 0.16], ["Mo", -0.41, 1, 9, 2.52, 2.67, 14.8, 0.3], ["Si", 0.86, 1, 5, 2.51, 2.71, 15.2, -0.01], ["Si", 0.82, 1, 4, 2.47, 2.54, 14.1, -0.2], ["Si", -1.62, 1, 5, 2.52, 2.73, 14.2, -0.05], ["Si", -1.1, 1, 5, 2.4, 2.58, 13.6, -0.03], ["Si", 1.79, 1, 5, 2.57, 2.65, 13.4, -0.1], ["Mo", 1.33, 1, 10, 2.39, 2.65, 14.0, 0.18], ["Mo", "bulk", null, 10, 2.6, 2.61, 13.3, 0.15], ["Si", "bulk", null, 5, 2.6, 2.61, 13.4, -0.08]]}, "r²SCAN_other_forms": [{"repeat_in_coincidence_cells": 1, "boundary_energy_J_m2": 2.2, "excess_volume_A3_per_A2": 0.24}, {"repeat_in_coincidence_cells": 2, "boundary_energy_J_m2": 2.203, "excess_volume_A3_per_A2": 0.27}], "r²SCAN_structure": {"about": "The relaxed bicrystal, in Cartesian Å. One boundary lies at z = 12.36, and the other at about 0.", "cell": [[4.528, 0.0, 0.0], [2.264, 12.571, 0.0], [0.0, 0.0, 24.724]], "atoms": ["Si 5.53 8.10 0.55", "Mo 0.58 0.93 0.73", "Si 2.84 6.63 0.82", "Si 5.08 12.36 0.86", "Mo 5.10 5.59 1.33", "Si 2.82 11.18 1.62", "Si 2.90 4.26 1.79", "Mo 5.09 9.98 2.10", "Si 0.60 3.03 2.16", "Si 2.82 8.79 2.53", "Mo 2.84 1.87 2.72", "Si 5.07 7.55 2.99", "Si 0.58 0.64 3.21", "Mo 2.82 6.32 3.39", "Si 5.11 12.01 3.66", "Si 5.10 5.10 3.87", "Mo 2.84 10.76 4.16", "Si 2.83 3.86 4.36", "Si 5.10 9.58 4.63", "Mo 0.57 2.67 4.82", "Si 2.83 8.32 5.09", "Si 2.84 1.47 5.27", "Mo 5.10 7.12 5.54", "Si 0.57 0.23 5.80", "Si 2.83 5.92 6.00", "Mo 5.10 11.60 6.26", "Si 5.10 4.68 6.50", "Si 2.84 10.39 6.72", "Mo 2.83 3.47 6.92", "Si 5.10 9.13 7.17", "Si 0.57 2.28 7.40", "Mo 2.83 7.94 7.65", "Si 2.84 1.06 7.92", "Si 5.09 6.71 8.12", "Mo 2.84 12.41 8.39", "Si 2.83 5.49 8.59", "Si 5.11 11.19 8.80", "Mo 5.09 4.28 9.00", "Si 2.83 9.95 9.33", "Si 2.84 3.12 9.60", "Mo 5.11 8.74 9.71", "Si 0.56 1.87 9.97", "Si 2.82 7.51 10.23", "Mo 2.81 0.65 10.49", "Si 5.13 6.20 10.74", "Si 2.85 12.09 10.98", "Mo 2.84 5.11 11.14", "Si 4.93 10.74 11.26", "Mo 2.84 9.48 11.95", "Si 2.56 2.59 12.08", "Si 5.11 8.37 12.09", "Si 1.26 4.48 12.91", "Mo 6.21 11.64 13.09", "Si 3.95 5.94 13.19", "Si 1.71 0.21 13.22", "Mo 1.69 6.98 13.69", "Si 3.97 1.39 13.98", "Si 3.90 8.31 14.15", "Mo 1.70 2.59 14.46", "Si 6.19 9.54 14.53", "Si 3.97 3.78 14.89", "Mo 3.95 10.70 15.09", "Si 1.72 5.02 15.36", "Si 6.21 11.93 15.58", "Mo 3.98 6.25 15.76", "Si 1.68 0.57 16.02", "Si 1.70 7.47 16.23", "Mo 3.95 1.81 16.52", "Si 3.96 8.71 16.72", "Si 1.69 2.99 17.00", "Mo 6.22 9.90 17.19", "Si 3.96 4.25 17.45", "Si 3.95 11.10 17.63", "Mo 1.69 5.45 17.90", "Si 6.22 12.34 18.16", "Si 3.96 6.65 18.36", "Mo 1.69 0.97 18.62", "Si 1.70 7.89 18.86", "Si 3.95 2.18 19.09", "Mo 3.96 9.10 19.29", "Si 1.69 3.44 19.53", "Si 6.22 10.29 19.76", "Mo 3.96 4.63 20.01", "Si 3.95 11.51 20.29", "Si 1.70 5.86 20.48", "Mo 3.96 0.17 20.75", "Si 3.96 7.08 20.95", "Si 1.68 1.38 21.16", "Mo 1.70 8.29 21.37", "Si 3.97 2.62 21.69", "Si 3.95 9.45 21.96", "Mo 1.69 3.83 22.08", "Si 6.23 10.70 22.33", "Si 3.97 5.06 22.59", "Mo 3.98 11.92 22.85", "Si 1.66 6.37 23.11", "Si 3.94 0.48 23.34", "Mo 3.95 7.46 23.50", "Si 1.86 1.83 23.62", "Mo 3.96 3.09 24.31", "Si 4.23 9.98 24.44", "Si 1.68 4.20 24.45"]}, "notes_on_the_results": {"doubts": ["In r²SCAN and RPBE the cleaved cell is spin-polarised."]}, "run_times": ["search for the boundary's low forms, on the learned potential NEP89 (in LAMMPS) and the learned potential PET-MAD, 4 runs: 439 to 1,624 s each on 16 vCPUs (AMD EPYC, Intel Xeon).", "r²SCAN relaxation of the bulk, in our DFT code (3 atoms): 138 s on 16 vCPUs (AMD EPYC).", "r²SCAN relaxation of one form of the boundary, with single points of it and of the perfect crystal, in our DFT code, 3 runs (102 atoms): 309 to 602 s each on 16 vCPUs (AMD EPYC).", "r²SCAN relaxation of one form of the boundary, with single points of it and of the perfect crystal, in our DFT code (210 atoms): 386 s on 32 vCPUs (AMD EPYC).", "r²SCAN single points of the bicrystal and the perfect crystal, in our DFT code, 3 runs (102 to 210 atoms): 527 to 1,046 s each on 32 vCPUs (AMD EPYC, Intel Xeon).", "search for the weakest cut, on the learned potential PET-MAD (102 atoms): 99 s on 16 vCPUs (Intel Xeon).", "r²SCAN relaxation and single point of the cleaved cell, in our DFT code, 2 runs (102 atoms): 930 to 1,457 s each on 32 vCPUs (AMD EPYC).", "PBEsol relaxation of the bulk, in our DFT code (3 atoms): 99 s on 16 vCPUs (AMD EPYC).", "PBEsol single points of the bicrystal and the perfect crystal, in our DFT code (102 atoms): 263 s on 16 vCPUs (AMD EPYC).", "PBEsol single point of the cleaved cell, in our DFT code (102 atoms): 386 s on 32 vCPUs (AMD EPYC).", "RPBE relaxation of the bulk, in our DFT code (3 atoms): 151 s on 16 vCPUs (AMD EPYC).", "RPBE single points of the bicrystal and the perfect crystal, in our DFT code (102 atoms): 447 s on 16 vCPUs (AMD EPYC).", "RPBE single point of the cleaved cell, in our DFT code (102 atoms): 243 s on 32 vCPUs (AMD EPYC)."]}